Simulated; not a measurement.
{"formula": "NdSb5O12", "space_group": "R-3m", "property": "refractive index and optical absorption", "method": {"name": "r²SCAN by independent particles, moved to HSE06's gap, without excitons, local fields, phonons or spin–orbit coupling", "program": "our DFT code", "known_error": "We have no test with 4f electrons held in the core, and in our tests on 54 other crystals with direct gaps over 1.2 eV, it missed the refractive index measured below the gap by 3% on average."}, "notes": ["If p, d or f levels of Sb form a band edge, spin–orbit coupling mixes them, which can brighten a weak or forbidden transition, though not one that parity forbids. The 4f electrons of Nd are held in the core, so every transition from or to them is missing, and the real crystal can absorb light below these onsets.", "Coordinates of k are in the reciprocal axes of the conventional cell.", "The remaining notes are on the crystal's structure and ground state.", "Nd is calculated as trivalent, with its 4f electrons held in the core, so their moment and levels are left out. Its PAW file is pslibrary's, regenerated with an added f projector that was set by agreement with VASP.", "The gap in r²SCAN is usually too narrow, but the 4f levels that are left out, above all Pr's and Tb's, can really lie inside a wide gap, and make the real one narrower still.", "The ground state's values with spin–orbit coupling are our DFT code's without it, plus the changes that VASP finds in r²SCAN, since our DFT code can't add it with our PAW files that hold 4f electrons in the core."], "values": {"refractive_index_at_long_wavelengths": 1.99, "electronic_permittivity": 3.97, "refractive_index_at_589_nm": 2.04, "birefringence_at_long_wavelengths": 0.003, "birefringence_at_589_nm": 0.001, "abbe_number": 30, "onset_of_direct_absorption_at_1_per_μm_eV": 4.93, "onset_above_band_gap_eV": 0.25, "onset_of_direct_absorption_at_10_per_μm_eV": 4.93, "direct_absorption_at_589_nm_per_μm": 0, "efficiency_of_an_ideal_solar_cell_0.5_μm_thick_by_direct_absorption_percent": 0.0}, "structure": {"cell": {"a": 7.292, "c": 16.309}, "sites": [["Nd", "3a", 0, 0, 0], ["Sb", "6c", 0, 0, 0.3502], ["Sb", "9d", 0.5, 0, 0.5], ["O", "18h", 0.1244, 0.8756, 0.1325], ["O", "18h", 0.132, 0.868, 0.7152]], "relaxed_in": "r²SCAN", "starting_structure": "a guess, made by putting other elements into another crystal's structure, and relaxing or resizing it with learned potentials"}, "ground_state": {"method": "r²SCAN", "program": "our DFT code", "energy_above_hull_meV_per_atom": 0, "magnetic_order_without_4f_moments": "none"}, "notes_on_the_results": {"notes": ["Every transition is moved up by 0.83 eV, which makes the least direct gap 4.93 eV, as in HSE06. The band gap in HSE06 is 4.69 eV, and without phonons nothing is absorbed between the two.", "The transition across r²SCAN's least direct gap, at a point near k = (0.35, 0.17, 0.19), is weak: its Kane energy 2|p|²/m is 0.67 eV, as a mean over polarisations (0.78 across c and 0.46 along c). The first transition at that point whose mean Kane energy is 1 eV or more lies 0.07 eV higher. But absorption is strong just above that gap, so the transition across the least direct gap doesn't describe the edge.", "Up to 12 eV, the mean ε₂, smoothed by 0.1 eV, has peaks of 3.5 at 5.2 eV and 5.2 at 8.8 eV.", "The onsets share the error of HSE06's gap. In our tests on crystals other than halides to which it gave 4 to 6 eV, HSE06 missed 14 measured band gaps by 0.4 eV on average, nearly always too narrow, and 28 edges of absorption by as much, either way."]}, "run_times": {"this_property": ["Our DFT code, HSE06 single point with band energies (18 atoms, 3×3×3 k-mesh, bands at 5 k-points): 80 s on 16 vCPUs (Intel Xeon).", "Our DFT code, r²SCAN single point with independent-particle optics (18 atoms, 4×4×4 k-mesh, 138 bands, k·p interpolation between the k-points): 69 s on 4 vCPUs (Intel Xeon).", "Our DFT code, r²SCAN single point with independent-particle optics (18 atoms, 4×4×4 k-mesh, 1 k-point for the optics, 37 empty bands): 16 s on 4 vCPUs (Intel Xeon).", "Together these used 27 vCPU-minutes."]}}